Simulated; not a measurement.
{"formula": "Sr7Al4Sn9", "space_group": "Fmm2", "property": "plasma frequency and Fermi velocity", "method": {"name": "r²SCAN", "program": "The DFT code and BoltzTraP2 26.3.1", "known_error": "In our tests on 28 metals, its plasma frequencies missed the measured ones by 13% in the median and were mostly too high, most of all in the magnets Fe and FeSn, at 1.7 and 2.6 times the measured."}, "notes": ["BoltzTraP2 interpolated the bands from 448 irreducible k-points. The sums over the Fermi surface are at 300 K, without spin–orbit coupling. The plasma frequency is Drude's, unscreened. All electrons are taken to have one mean free path λ, which isn't calculated. Correlations that make electrons heavier are left out."], "caution": "The crystal's structure or ground state is in some doubt; see the notes after the results.", "values": {"plasma_frequency_eV": 1.84, "rms_fermi_velocity_1e5_m_per_s": 3.3, "resistivity_times_mean_free_path_1e-16_ohm_m2": 52.1, "lowest_plasma_frequency_eV": 1.35, "highest_plasma_frequency_eV": 2.21, "resistivity_times_mean_free_path_along_best_axis_1e-16_ohm_m2": 37.4, "resistivity_times_mean_free_path_along_worst_axis_1e-16_ohm_m2": 106}, "structure": {"cell": {"a": 10.102, "b": 27.242, "c": 9.042}, "sites": [["Sr", "4a", 0, 0, 0], ["Sr", "8b", 0.25, 0.25, 0.1084], ["Sr", "16e", 0.2263, 0.1053, 0.3643], ["Al", "8c", 0, 0.0581, 0.6525], ["Al", "8c", 0, 0.1999, 0.8733], ["Sn", "4a", 0, 0, 0.3948], ["Sn", "8c", 0, 0.1345, 0.0881], ["Sn", "8c", 0, 0.154, 0.6231], ["Sn", "8c", 0, 0.2036, 0.3449], ["Sn", "8d", 0.217, 0, 0.6607]], "relaxed_in": "r²SCAN", "starting_structure": "a guess, made by putting other elements into a known structure and scaling its cell"}, "ground_state": {"method": "r²SCAN", "program": "dft", "energy_above_hull_meV_per_atom": 40, "magnetic_order": "none"}, "notes_on_the_results": {"notes": ["The plasma frequency is 2.21 eV along c, 1.85 along b and 1.35 along a, with a root mean square of 1.84. On their own k-mesh, these sums have 0.37 states per eV and atom at the Fermi level.", "The resistivity times λ is 37.4 × 10⁻¹⁶ Ω m² along c, 46.7 along b and 106 along a, with a harmonic mean of 52.1.", "The remaining notes are on the crystal's structure and ground state.", "The crystal's relaxation moved far from the starting structure."]}, "run_times": {"this_property": ["r²SCAN single point with band energies, 7 runs (20 atoms, 72 k-points): from 22 s (bands at 30 k-points) to 5.0 min (bands at 320 k-points) on 16 vCPUs, summing to 16 min.", "BoltzTraP2, band interpolation and Boltzmann transport, 4 runs (20 atoms, 5 bands): from 2 s (192 irreducible k-points) to 3 s (448 irreducible k-points) on 4 vCPUs (AMD EPYC), summing to 11 s.", "Together these used 4.2 vCPU-hours."]}}